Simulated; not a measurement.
{"formula": "La5Ge3N9", "space_group": "Aea2", "property": "effective masses", "method": {"name": "r²SCAN without spin–orbit coupling or phonons, as the bare bands' conductivity masses, averaged over each edge's carriers at 300 K", "program": "The DFT code and BoltzTraP2 26.3.1", "known_error": "In our tests against HSE06 with spin–orbit coupling, r²SCAN's mean masses were 8% off for the electrons of 12 semiconductors and 13% off for the holes of nine, which were mostly too light."}, "notes": ["A carrier's mass is the harmonic mean over directions.", "The distance to the next band is the least at one k-point, among the states within 0.1 eV of the edge.", "Coordinates of k are in the reciprocal axes of the conventional cell.", "The remaining notes are on the crystal's structure and ground state.", "The gap in r²SCAN is typically 20 to 30% too narrow, by our tests."], "structure": {"cell": {"a": 16.454, "b": 11.774, "c": 10.812}, "sites": [["La", "4a", 0, 0, 0], ["La", "4a", 0, 0, 0.4128], ["La", "8b", 0.1111, 0.0003, 0.7046], ["La", "8b", 0.1258, 0.2384, 0.9346], ["La", "8b", 0.1298, 0.2431, 0.5056], ["La", "8b", 0.1613, 0.0138, 0.2094], ["Ge", "8b", 0.0156, 0.2597, 0.2093], ["Ge", "8b", 0.2268, 0.2711, 0.2153], ["Ge", "8b", 0.2483, 0.4651, 0.9622], ["N", "8b", 0.001, 0.1394, 0.5749], ["N", "8b", 0.0034, 0.3515, 0.349], ["N", "8b", 0.0511, 0.368, 0.7036], ["N", "8b", 0.1235, 0.2137, 0.1892], ["N", "8b", 0.1495, 0.0371, 0.4376], ["N", "8b", 0.15, 0.0318, 0.9639], ["N", "8b", 0.1998, 0.157, 0.693], ["N", "8b", 0.2344, 0.3965, 0.1146], ["N", "8b", 0.2451, 0.331, 0.3689]], "relaxed_in": "r²SCAN", "starting_structure": "a guess, made by putting other elements into another crystal's structure, and relaxing or resizing it with learned potentials"}, "values": {"electron_mass_mₑ": 2.1, "electron_masses_by_direction_mₑ": {"along b": 1.3, "along c": 2.9, "along a": 3.0}, "electron_density_of_states_mass_mₑ": 2.8, "effective_density_of_conduction_states_at_300_K_per_cm3": 1.2e+20, "conduction_bottom_at": "near k = (0, 0, 0.69)", "distance_to_the_next_conduction_band_eV": 0.0, "hole_mass_mₑ": 2.0, "hole_masses_by_direction_mₑ": {"along b": 1.6, "along c": 2.1, "along a": 2.5}, "hole_density_of_states_mass_mₑ": 1.8, "effective_density_of_valence_states_at_300_K_per_cm3": 6.2e+19, "valence_top_at": "Γ", "distance_to_the_next_valence_band_eV": 0.0}, "ground_state": {"method": "r²SCAN", "program": "dft", "energy_above_hull_meV_per_atom": 0, "magnetic_order": "none"}, "run_times": {"this_property": ["r²SCAN single point with band energies, 6 runs (68 atoms, 16 k-points): from 72 s (bands at 15 k-points) to 9.8 min (bands at 249 k-points) on 16 vCPUs, summing to 34 min.", "BoltzTraP2, band interpolation and Boltzmann transport (68 atoms, 18 bands, 373 irreducible k-points): 5 s on 4 vCPUs (Intel Xeon).", "Together these used 9.1 vCPU-hours."]}}